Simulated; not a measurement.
{"reaction": "SiH2FI + HF → SiH2F2 + HI", "what": "Protolysis in the gas: the F of HF takes the place of I on Si, and that leaves with its H.", "about": "One reaction of two uncharged molecules in the gas. The first is a precursor for atomic layer or chemical vapour deposition, a fragment of one or the product of its earlier exchanges, and the other a co-reactant, etchant, by-product or radical that it may meet. Such reactions run where doses overlap, and are only analogues of those on a surface. The reaction was listed by rule, so the same pair may react faster in another way, and its molecules may never have been made. Each is taken as a monomer, though some, such as BH3 and many of Al's, dimerise. Formulas show which atoms are joined, and no multiple bonds.", "method": {"program": "PySCF 2.15.1, in Gaussian basis sets with density fitting. Elements beyond Kr have scalar-relativistic core potentials, and lighter ones no relativity.", "search": "The learned potential OrbMol-v2 searched each molecule's shapes, conformers and spins. It sought the path from random guesses with the bonds half made, and by drawing the free molecules together, and followed each saddle down on both sides. Isomers of one complex are taken to interconvert freely.", "structures": "The lowest few forms of each molecule and the lowest path's saddles were relaxed in ωB97X-D3(BJ), in def2-TZVP with def2-SVP on C and H. So were that path's intermediates, and the reactants' complex and the deepest one where the potential binds them by over 34 kJ/mol, in one whole spin. That functional also gave the harmonic vibrations (by finite differences), the dipoles, the Mayer bond orders and the Hirshfeld charges, whose free atoms are spherical, spin-restricted Hartree–Fock ones.", "energies": "Single points on those structures in def2-TZVPD, with no counterpoise correction. ωB97M-V is the main method, and each molecule has the spin that is lowest in it. Open shells are unrestricted, and so is a singlet saddle, pair's complex or molecule with a partly filled d shell, where ωB97X-D3(BJ) finds that lower. Those states were tested for stability only in that functional, from which the others start. The d⁰ molecules of Cr, Ru and Os were tested too, unless a doubt says otherwise, but are taken as open shells only where all four functionals prefer that by 8 kJ/mol or more, since exact exchange favours it. Other singlet molecules are restricted and untested. r²SCAN has no exact exchange, and usually puts barriers too low. Spin–orbit coupling is left out, but for the levels of free O, OH and halogen atoms, which are from separate first-order PBE0 runs in our DFT code.", "CCSD(T)": "On restricted Hartree–Fock orbitals with a frozen core, in def2-TZVPP, plus MP2's change on going to def2-QZVPP. It isn't extrapolated to a complete basis. Transition metals' outer s and p shells, and the d shells of Ga to Br and In to I, are correlated in these valence bases with no counterpoise correction, which overbinds their saddles and complexes (by up to 26 kJ/mol, or 39%, in a few tests in MP2).", "thermal_terms": "Ideal gases at 1 bar, of rigid rotors with unscaled harmonic vibrations, each in one conformer. The entropy of modes under about 100 cm⁻¹ is damped by Grimme's formula. All the methods share these terms.", "rates": "Transition-state theory from the free reactants over each saddle, with Eckart's tunnelling. That is in series with their meeting, as hard spheres 5 Å across, and with the products' parting, by detailed balance with such a meeting (or for a single product, with its falling apart at kT/h). They're forward rates, in the limit of high pressure, with any complex in a steady state. An error of 10 kJ/mol changes one eightfold at 300 °C. The shared entropies' error can be tenfold too, and isn't in the spread."}, "known_errors": ["Against measurements on small molecules, ωB97M-V missed three of our five marks. Its reaction enthalpies are off by 7 kJ/mol on average (8%) in 27 cases with no transition metal, which passed, and by 20 (24%) in 14 with one, which missed. Its 16 rates of abstraction are off threefold on average, which passed. Its 12 other rates are off twentyfold, and their changes between like cases by 106%, which missed. The worst are its only two of transition metals: Ti(NMe2)4 with NH3 is ten million times too slow, for no known reason, and Fe(CO)4 with H2, which changes spin, 20,000 times too fast. Its 20 activation energies are off by 7 kJ/mol (42%), which missed. In that order CCSD(T), which lacks that Ti case, is off by 6%, 16%, elevenfold, eightfold and 21%. Four more cases have no calculated rate. Nearly all the rates are of silanes and germanes, and none is of Mo, W, Ru, Rh or Ir, nor of an exchange between centres, a silylation, an addition to an oxo or a transfer of O.", "In 47 random cases with a rate, most of them small, a separate search from other random starts gave one over ten times higher in 1 (2%), by 300,000 times, and over ten times lower in 2.", "DFT refines only the potential's lowest saddle for a stage, unless that fails. "], "molecules": {"SiH2FI": {"spin": "singlet", "reacting_bonds": ["Si–I 2.41 Å, order 1.18"], "charges_e": ["Si +0.39"], "dipole_D": 1.24, "symmetry_number": 1}, "HF": {"spin": "singlet", "reacting_bonds": ["H–F 0.93 Å, order 0.97"], "dipole_D": 1.9, "symmetry_number": 1}, "SiH2F2": {"spin": "singlet", "reacting_bonds": ["Si–F 1.59 Å, order 1.12"], "charges_e": ["Si +0.53"], "dipole_D": 1.51, "symmetry_number": 2}, "HI": {"spin": "singlet", "reacting_bonds": ["H–I 1.61 Å, order 0.99"], "dipole_D": 0.51, "symmetry_number": 1}}, "reaction_enthalpy_at_298_K_kJ_mol": {"ωB97M-V": -72.6, "PW6B95-D3(BJ)": -68.8, "PBE0-D3(BJ)": -59.7, "r²SCAN-D4": -71.8, "CCSD(T)": -73.2, "range": "13.5 kJ/mol, 20% of their mean size", "signs": "agree"}, "of_which_zero_point_kJ_mol": -4.9, "reaction_entropy_at_298_K_J_mol_K": -5.2, "ωB97M-V_reaction_free_energy_at_1_bar_kJ_mol": {"100 °C": -70.6, "200 °C": -69.9, "300 °C": -69.2, "400 °C": -68.3}, "paths": [{"whole_spin": "singlet", "tries": 192, "path": "The lowest found. A lower one may exist.", "stages": [{"saddle_between": "the reactants' complex and the products' complex, by descents in DFT", "imaginary_mode_cm-1": "201i", "enthalpy_over_the_free_reactants_at_298_K_kJ_mol": {"ωB97M-V": 79.0, "PW6B95-D3(BJ)": 79.4, "PBE0-D3(BJ)": 77.6, "r²SCAN-D4": 70.2, "CCSD(T)": 89.9, "range": "19.7 kJ/mol, 25% of their mean size", "signs": "agree"}, "of_which_zero_point_kJ_mol": 4.3, "entropy_at_298_K_J_mol_K": -138.6, "parting": ["Si–I 2.70 Å, order 0.76", "H–F 1.00 Å, order 0.72"], "forming": ["Si–F 1.97 Å, order 0.47", "H–I 2.13 Å, order 0.27"], "charge_on_the_first_reactants_atoms_e": -0.11, "structure_Å": "F 0.00 0.00 0.00; Si 0.06 -0.05 1.61; H -1.25 -0.59 2.00; H 1.31 -0.80 1.77; I 0.47 0.97 4.07; F -0.20 1.89 1.40; H -0.06 2.13 2.36"}]}], "rates": {"°C": [100, 200, 300, 400], "log10_rate_constant_cm3_per_molecule_and_s": {"ωB97M-V": [-24.7, -22.2, -20.6, -19.4], "PW6B95-D3(BJ)": [-24.8, -22.3, -20.6, -19.4], "PBE0-D3(BJ)": [-24.5, -22.1, -20.4, -19.3], "r²SCAN-D4": [-23.5, -21.3, -19.8, -18.7], "CCSD(T)": [-26.2, -23.4, -21.6, -20.2], "range": [2.7, 2.1, 1.8, 1.5]}, "ωB97M-V_log10_chance_per_collision": [-15.4, -13.0, -11.4, -10.3], "ωB97M-V_limited_at_300_°C_by": "a saddle", "ωB97M-V_tunnelling_factor_at_the_highest_saddle": [1.0, 1.0, 1.0, 1.0]}, "run_times": ["search over shapes, conformers and spins, with the learned potential OrbMol-v2, 4 runs (2 to 5 atoms): 7 to 14 s each on 4 vCPUs (AMD EPYC, Intel Xeon).", "ωB97X-D3(BJ) relaxations and vibrations, and single points in four functionals, in PySCF, 4 runs (2 to 5 atoms): 10 to 83 s each on 4 vCPUs (AMD EPYC, Intel Xeon).", "search for a reaction's path, with the learned potential OrbMol-v2, 2 runs (7 atoms): 129 to 178 s each on 16 vCPUs (AMD EPYC).", "ωB97X-D3(BJ) saddle search and vibrations, and single points in four functionals, in PySCF (7 atoms): 380 s on 8 vCPUs (AMD EPYC).", "CCSD(T) in a triple-zeta basis, and MP2 in that and a quadruple-zeta one, in PySCF (7 atoms): 179 s on 8 vCPUs (AMD EPYC).", "CCSD(T) in a triple-zeta basis, and MP2 in that and a quadruple-zeta one, in PySCF, 4 runs (2 to 5 atoms): 4 to 98 s each on 4 vCPUs (AMD EPYC)."]}